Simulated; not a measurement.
{"reaction": "MoO2Cl2 + GeH4 → Mo(GeH3O)(OH)Cl2", "what": "[3+2] addition in the gas: the H–GeH3 bond of GeH4 splits between two oxo ligands, which reduces the Mo.", "about": "One reaction of two uncharged molecules in the gas. The first is a precursor for atomic layer or chemical vapour deposition, a fragment of one or the product of its earlier exchanges, and the other a co-reactant, etchant, by-product or radical that it may meet. Such reactions run where doses overlap, and are only analogues of those on a surface. The reaction was listed by rule, so the same pair may react faster in another way, and its molecules may never have been made. Each is taken as a monomer, though some, such as BH3 and many of Al's, dimerise. Formulas show which atoms are joined, and no multiple bonds.", "method": {"program": "PySCF 2.15.1, in Gaussian basis sets with density fitting. Elements beyond Kr have scalar-relativistic core potentials, and lighter ones no relativity.", "search": "The learned potential OrbMol-v2 searched each molecule's shapes, conformers and spins. It sought the path from random guesses with the bonds half made, and by drawing the free molecules together, and followed each saddle down on both sides. Isomers of one complex are taken to interconvert freely.", "structures": "The lowest few forms of each molecule and the lowest path's saddles were relaxed in ωB97X-D3(BJ), in def2-TZVP with def2-SVP on C and H. So were that path's intermediates, and the reactants' complex and the deepest one where the potential binds them by over 34 kJ/mol, in one whole spin. That functional also gave the harmonic vibrations (by finite differences), the dipoles, the Mayer bond orders and the Hirshfeld charges, whose free atoms are spherical, spin-restricted Hartree–Fock ones.", "energies": "Single points on those structures in def2-TZVPD, with no counterpoise correction. ωB97M-V is the main method, and each molecule has the spin that is lowest in it. Open shells are unrestricted, and so is a singlet saddle, pair's complex or molecule with a partly filled d shell, where ωB97X-D3(BJ) finds that lower. Those states were tested for stability only in that functional, from which the others start. The d⁰ molecules of Cr, Ru and Os were tested too, unless a doubt says otherwise, but are taken as open shells only where all four functionals prefer that by 8 kJ/mol or more, since exact exchange favours it. Other singlet molecules are restricted and untested. r²SCAN has no exact exchange, and usually puts barriers too low. Spin–orbit coupling is left out, but for the levels of free O, OH and halogen atoms, which are from separate first-order PBE0 runs in our DFT code.", "CCSD(T)": "On restricted Hartree–Fock orbitals with a frozen core, in def2-TZVPP, plus MP2's change on going to def2-QZVPP. It isn't extrapolated to a complete basis. Transition metals' outer s and p shells, and the d shells of Ga to Br and In to I, are correlated in these valence bases with no counterpoise correction, which overbinds their saddles and complexes (by up to 26 kJ/mol, or 39%, in a few tests in MP2).", "thermal_terms": "Ideal gases at 1 bar, of rigid rotors with unscaled harmonic vibrations, each in one conformer. The entropy of modes under about 100 cm⁻¹ is damped by Grimme's formula. All the methods share these terms.", "rates": "Transition-state theory from the free reactants over each saddle, with Eckart's tunnelling. That is in series with their meeting, as hard spheres 5 Å across, and with the products' parting, by detailed balance with such a meeting (or for a single product, with its falling apart at kT/h). They're forward rates, in the limit of high pressure, with any complex in a steady state. An error of 10 kJ/mol changes one eightfold at 300 °C. The shared entropies' error can be tenfold too, and isn't in the spread."}, "known_errors": ["Against measurements on small molecules, ωB97M-V missed three of our five marks. Its reaction enthalpies are off by 7 kJ/mol on average (8%) in 27 cases with no transition metal, which passed, and by 20 (24%) in 14 with one, which missed. Its 16 rates of abstraction are off threefold on average, which passed. Its 12 other rates are off twentyfold, and their changes between like cases by 106%, which missed. The worst are its only two of transition metals: Ti(NMe2)4 with NH3 is ten million times too slow, for no known reason, and Fe(CO)4 with H2, which changes spin, 20,000 times too fast. Its 20 activation energies are off by 7 kJ/mol (42%), which missed. In that order CCSD(T), which lacks that Ti case, is off by 6%, 16%, elevenfold, eightfold and 21%. Four more cases have no calculated rate. Nearly all the rates are of silanes and germanes, and none is of Mo, W, Ru, Rh or Ir, nor of an exchange between centres, a silylation, an addition to an oxo or a transfer of O.", "In 47 random cases with a rate, most of them small, a separate search from other random starts gave one over ten times higher in 1 (2%), by 300,000 times, and over ten times lower in 2.", "DFT refines only the potential's lowest saddle for a stage, unless that fails. "], "molecules": {"MoO2Cl2": {"spin": "singlet", "charges_e": ["Mo +0.89"], "dipole_D": 1.02, "symmetry_number": 2}, "GeH4": {"spin": "singlet", "reacting_bonds": ["H–Ge 1.53 Å, order 0.96"], "dipole_D": 0.0, "symmetry_number": 12}, "Mo(GeH3O)(OH)Cl2": {"spin": "triplet", "other_spins_over_it_kJ_mol": {"singlet, as one determinant that mixes spins (⟨S²⟩ is 0.97 in ωB97M-V), so the pure spin's gap can be twice this": {"ωB97M-V": 34.0, "PW6B95-D3(BJ)": 31.3, "PBE0-D3(BJ)": 34.3, "r²SCAN-D4": 40.7}}, "reacting_bonds": ["H–O 0.97 Å, order 0.94", "Ge–O 1.81 Å, order 0.83"], "charges_e": ["Mo +0.75", "Ge +0.39"], "dipole_D": 2.76, "symmetry_number": 1}}, "the_parted_bond_in_the_product": "H–Ge 4.89 Å, order 0.00", "reaction_enthalpy_at_298_K_kJ_mol": {"ωB97M-V": -40.3, "PW6B95-D3(BJ)": -20.3, "PBE0-D3(BJ)": -21.2, "r²SCAN-D4": 24.9, "CCSD(T)": 15.1, "range": "65.2 kJ/mol, 268% of their mean size", "signs": "differ"}, "of_which_zero_point_kJ_mol": 11.5, "reaction_entropy_at_298_K_J_mol_K": -109.2, "ωB97M-V_reaction_free_energy_at_1_bar_kJ_mol": {"100 °C": 1.2, "200 °C": 13.2, "300 °C": 24.9, "400 °C": 36.6}, "paths": [{"whole_spin": "singlet", "tries": 192, "path": "The lowest found. A lower one may exist.", "stages": [{"saddle_between": "the reactants' complex and the product, by descents in DFT", "imaginary_mode_cm-1": "896i", "enthalpy_over_the_free_reactants_at_298_K_kJ_mol": {"ωB97M-V": 176.4, "PW6B95-D3(BJ)": 156.6, "PBE0-D3(BJ)": 149.6, "r²SCAN-D4": 149.9, "CCSD(T)": 160.5, "range": "26.8 kJ/mol, 17% of their mean size", "signs": "agree"}, "of_which_zero_point_kJ_mol": 0.0, "entropy_at_298_K_J_mol_K": -145.0, "parting": ["H–Ge 1.91 Å, order 0.36"], "forming": ["H–O 1.14 Å, order 0.58", "Ge–O 2.19 Å, order 0.43"], "other_bonds_between_the_two": ["Mo–Ge 3.48 Å, order 0.29", "Mo–H 2.34 Å, order 0.12"], "charge_on_the_first_reactants_atoms_e": -0.11, "structure_Å": "Mo 0.00 0.00 0.00; Cl 1.05 1.84 0.71; Cl -0.77 -1.52 1.45; O -1.22 0.39 -1.20; O 0.95 -0.78 -1.20; Ge 0.40 -0.95 -3.32; H -0.64 -0.64 -4.44; H 1.72 -0.27 -3.71; H 0.53 -2.47 -3.23; H -0.84 -0.04 -2.19"}]}, {"whole_spin": "triplet", "tries": 240, "path": "None was found, which doesn't show that the reaction is slow."}], "rates": {"whole_spin": "singlet", "caution": "Some of these results are doubtful; see the notes after them.", "°C": [100, 200, 300, 400], "log10_rate_constant_cm3_per_molecule_and_s": {"ωB97M-V": [-38.5, -33.2, -29.7, -27.3], "PW6B95-D3(BJ)": [-35.7, -31.0, -27.9, -25.7], "PBE0-D3(BJ)": [-34.7, -30.3, -27.3, -25.2], "r²SCAN-D4": [-34.8, -30.3, -27.3, -25.2], "CCSD(T)": [-36.3, -31.5, -28.3, -26.0], "range": [3.8, 2.9, 2.4, 2.1]}, "ωB97M-V_log10_chance_per_collision": [-29.0, -23.7, -20.3, -17.9], "ωB97M-V_limited_at_300_°C_by": "a saddle", "ωB97M-V_tunnelling_factor_at_the_highest_saddle": [1.7, 1.4, 1.3, 1.2], "notes_on_the_results": {"caution": ["The triplet path has no rate, and may lie lower, so the real rate may be far higher than the one given."]}}, "doubts": ["A single product has to lose its energy in collisions, so at a reactor's low pressure the rate can be far lower, or the product may fall apart in another way.", "Some of these results are doubtful; see the notes after them."], "notes_on_the_results": {"doubts": ["The rate is the singlet path's, which the products in their lowest spins can reach only by a change of spin. That crossing wasn't calculated, and can make it far slower, unless they can first form in that spin at little cost.", "The triplet path has no rate, and may lie lower, so the real rate may be far higher than the one given."]}, "run_times": ["search over shapes, conformers and spins, with the learned potential OrbMol-v2, 3 runs (5 to 10 atoms): 10 to 57 s each on 4 vCPUs (AMD EPYC, Intel Xeon).", "ωB97X-D3(BJ) relaxations and vibrations, and single points in four functionals, in PySCF, 2 runs (5 to 10 atoms): 182 to 2,629 s each on 8 vCPUs (AMD EPYC, Intel Xeon).", "ωB97X-D3(BJ) relaxations and vibrations, and single points in four functionals, in PySCF (5 atoms): 24 s on 4 vCPUs (AMD EPYC).", "search for a reaction's path, with the learned potential OrbMol-v2, 4 runs (10 atoms): 239 to 578 s each on 16 vCPUs (AMD EPYC).", "ωB97X-D3(BJ) saddle search and vibrations, and single points in four functionals, in PySCF (10 atoms): 3,561 s on 8 vCPUs (AMD EPYC).", "CCSD(T) in a triple-zeta basis, and MP2 in that and a quadruple-zeta one, in PySCF (10 atoms): 2,258 s on 16 vCPUs (AMD EPYC).", "CCSD(T) in a triple-zeta basis, and MP2 in that and a quadruple-zeta one, in PySCF (5 atoms): 304 s on 8 vCPUs (AMD EPYC).", "CCSD(T) in a triple-zeta basis, and MP2 in that and a quadruple-zeta one, in PySCF (5 atoms): 44 s on 4 vCPUs (AMD EPYC).", "CCSD(T) in a triple-zeta basis, and MP2 in that and a quadruple-zeta one, in PySCF (10 atoms): 5,800 s on 32 vCPUs (AMD EPYC)."]}